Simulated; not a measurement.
{"material": "amorphous Al₅₃Si₄₂Ti₅ oxide", "family": "silicate, aluminate and oxynitride glasses", "design": {"Al": 53, "Mg": 0, "Sr": 0, "La": 0, "Y": 0, "Sc": 0, "Ta": 0, "Ti": 5, "nitrogen": 0}, "nominal_atomic_percent": {"Al": 19.38, "Si": 15.36, "Ti": 1.83, "O": 63.44}, "method": "One small cell of this glass, which a learned potential quenched from the melt. r²SCAN in the DFT code relaxed the atoms without spin, in a cell whose volume the potential had set, and HSE06 was run on the result. A gap lies between a cell's highest filled and lowest empty levels at Γ, so tail and defect states count. The formation energy is from the elements' crystals and O₂ and N₂ molecules, with no correction. The quench is many orders of magnitude faster than any real melt's, and the glass has no hydrogen or pores, so a deposited film may be denser or lighter. This composition may crystallise or unmix when it is really melted.", "check_against_measurements": "None of these values has been checked against measurements.", "atoms_in_the_cell": {"Al": 16, "O": 52, "Si": 13, "Ti": 1}, "shows_crystalline_order": false, "formation_energy_ev_per_atom": -3.005, "r2scan_gap_ev": 3.806, "hse06_gap_ev": 5.181, "relaxation": {"converged": true, "steps": 5, "energy_change_ev": -0.071, "largest_force_left_ev_per_angstrom": 0.058}, "structure_from_the_learned_potential": {"cubic_cell_side_angstrom": 10.311, "positions_angstrom": {"Al": [[5.025, 9.697, 5.864], [2.372, 8.846, 4.959], [6.258, 6.973, 2.095], [0.482, 6.994, 7.371], [6.505, 3.241, 8.39], [7.247, 10.308, 4.568], [5.717, 4.714, 5.687], [1.745, 2.529, 7.9], [8.245, 8.938, 1.77], [0.502, 5.043, 3.461], [6.424, 7.901, 9.643], [8.17, 6.141, 7.369], [4.597, 2.019, 6.024], [6.56, 3.799, 2.394], [2.165, 2.868, 4.925], [8.023, 8.718, 7.104]], "O": [[7.191, 1.825, 9.125], [3.479, 5.025, 0.708], [0.887, 8.3, 8.394], [0.928, 10.142, 0.123], [8.838, 0.595, 4.87], [5.7, 3.276, 6.723], [9.929, 8.494, 1.908], [7.271, 9.558, 3.024], [5.765, 0.898, 5.104], [7.906, 4.305, 8.002], [4.502, 0.651, 7.246], [7.308, 7.722, 0.881], [3.261, 9.07, 6.557], [0.104, 3.151, 7.815], [0.687, 2.136, 4.551], [9.307, 5.092, 4.328], [7.37, 6.734, 3.401], [8.461, 10.035, 8.121], [6.307, 9.633, 9.554], [6.619, 4.36, 4.113], [5.478, 2.511, 2.317], [2.876, 2.488, 1.907], [0.535, 3.966, 1.99], [0.993, 6.415, 2.62], [1.858, 0.807, 7.808], [8.197, 3.482, 1.995], [5.487, 4.075, 9.5], [9.229, 7.513, 6.559], [3.147, 9.388, 9.211], [2.202, 3.127, 9.492], [4.168, 5.413, 5.595], [3.701, 2.154, 4.293], [1.726, 7.714, 0.477], [10.213, 0.632, 2.586], [2.237, 7.155, 4.85], [4.098, 9.182, 4.375], [1.005, 9.869, 4.823], [6.731, 9.083, 5.928], [7.184, 5.762, 5.926], [10.027, 2.051, 0.501], [4.145, 0.259, 2.237], [9.778, 5.75, 8.118], [2.894, 2.819, 6.527], [5.927, 5.263, 1.547], [2.286, 8.76, 2.729], [8.548, 10.293, 0.488], [4.792, 7.863, 2.192], [7.298, 7.423, 8.192], [1.87, 4.597, 4.573], [1.786, 5.888, 6.957], [5.183, 6.719, 9.832], [9.453, 4.366, 10.14]], "Si": [[2.594, 5.791, 5.577], [4.116, 1.807, 2.694], [7.797, 5.562, 4.372], [3.92, 9.061, 2.74], [9.481, 4.202, 8.539], [1.645, 8.874, 9.673], [3.123, 10.162, 7.783], [7.575, 0.288, 9.339], [0.013, 0.694, 4.249], [1.096, 7.839, 1.97], [9.524, 3.434, 1.136], [10.092, 0.525, 0.986], [4.988, 5.26, 0.127]], "Ti": [[2.224, 3.746, 0.806]]}}, "structure_relaxed_by_dft": {"cubic_cell_side_angstrom": 10.311, "positions_angstrom": {"Al": [[5.023, 9.695, 5.862], [2.385, 8.844, 4.954], [6.256, 6.979, 2.095], [0.493, 6.993, 7.372], [6.514, 3.235, 8.393], [7.259, 0.0, 4.571], [5.714, 4.702, 5.681], [1.724, 2.5, 7.907], [8.249, 8.943, 1.781], [0.5, 5.056, 3.454], [6.414, 7.907, 9.655], [8.173, 6.157, 7.38], [4.585, 2.011, 6.027], [6.552, 3.799, 2.39], [2.155, 2.873, 4.93], [8.041, 8.739, 7.099]], "O": [[7.207, 1.833, 9.137], [3.47, 4.986, 0.711], [0.9, 8.325, 8.364], [0.926, 10.141, 0.119], [8.86, 0.554, 4.915], [5.698, 3.27, 6.723], [9.942, 8.513, 1.904], [7.27, 9.569, 3.026], [5.762, 0.903, 5.098], [7.906, 4.325, 8.025], [4.487, 0.644, 7.233], [7.312, 7.719, 0.887], [3.28, 9.042, 6.566], [0.1, 3.158, 7.827], [0.674, 2.149, 4.558], [9.309, 5.122, 4.336], [7.355, 6.742, 3.415], [8.48, 10.045, 8.127], [6.311, 9.638, 9.553], [6.621, 4.358, 4.108], [5.482, 2.503, 2.324], [2.871, 2.461, 1.893], [0.522, 3.962, 2.003], [0.995, 6.421, 2.601], [1.834, 0.781, 7.764], [8.186, 3.474, 1.979], [5.478, 4.075, 9.488], [9.232, 7.513, 6.551], [3.143, 9.397, 9.203], [2.22, 3.097, 9.492], [4.168, 5.411, 5.579], [3.692, 2.16, 4.291], [1.733, 7.711, 0.453], [10.194, 0.646, 2.602], [2.217, 7.156, 4.853], [4.102, 9.171, 4.371], [1.036, 9.889, 4.838], [6.732, 9.092, 5.929], [7.178, 5.757, 5.932], [10.043, 2.055, 0.49], [4.169, 0.252, 2.24], [9.772, 5.762, 8.122], [2.884, 2.82, 6.535], [5.923, 5.264, 1.537], [2.288, 8.759, 2.725], [8.547, 10.301, 0.502], [4.786, 7.864, 2.18], [7.295, 7.442, 8.193], [1.864, 4.603, 4.571], [1.793, 5.874, 6.962], [5.161, 6.722, 9.838], [9.465, 4.371, 10.151]], "Si": [[2.591, 5.797, 5.572], [4.119, 1.799, 2.693], [7.793, 5.57, 4.379], [3.918, 9.053, 2.742], [9.491, 4.216, 8.548], [1.645, 8.886, 9.659], [3.109, 10.153, 7.768], [7.588, 0.285, 9.342], [0.02, 0.695, 4.264], [1.106, 7.845, 1.949], [9.526, 3.431, 1.145], [10.092, 0.523, 0.998], [4.968, 5.255, 0.121]], "Ti": [[2.214, 3.708, 0.796]]}}, "run_times": ["a learned potential's quench at 7 K/ps in LAMMPS, 4 melts to a run, 4 runs (402 atoms): 3,069 to 3,601 s each on 4 vCPUs (Intel Xeon).", "a learned potential's quench of 6 small cells in LAMMPS (82 atoms): 370 s on 4 vCPUs (AMD EPYC).", "r²SCAN relaxation, 6 runs (82 atoms): 22 to 53 s each on 16 vCPUs (AMD EPYC).", "r²SCAN single point, 6 runs (82 atoms): 7 to 11 s each on 16 vCPUs (AMD EPYC, Intel Xeon).", "HSE06 single point, 6 runs (82 atoms): 18 to 30 s each on 16 vCPUs (AMD EPYC, Intel Xeon)."]}